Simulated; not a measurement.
{"material": "amorphous Ge₉Sb₉Te₅₀.₈Se₃₁.₂", "family": "chalcogenide glasses", "design": {"Ge": 9, "As": 0, "Sb": 9, "Si": 0, "Ga": 0, "chalcogens": {"Te": 62, "Se": 38}}, "nominal_atomic_percent": {"Ge": 9, "Sb": 9, "Te": 50.84, "Se": 31.16}, "method": "One small cell of this glass, which a learned potential quenched from the melt. r²SCAN-D3 in the DFT code relaxed the atoms without spin, in a cell whose volume the potential had set, and HSE06 was run on the result. A gap lies between a cell's highest filled and lowest empty levels at Γ. The gap without tail states leaves about four orbitals per hundred atoms out of each band. The formation energy is from the elements' crystals, with no correction. The quench is many orders of magnitude faster than any real melt's, and the glass has no hydrogen or pores, so a deposited film may be denser or lighter. This composition may crystallise or unmix when it is really melted. In tests r²SCAN-D3 lowered the potential's resting cells by 20 to 75 meV/atom, so the potential's structures are approximate.", "check_against_measurements": "None of these values has been checked against measurements.", "atoms_in_the_cell": {"Ge": 7, "Sb": 8, "Se": 25, "Te": 41}, "shows_crystalline_order": false, "formation_energy_ev_per_atom": -0.021, "r2scan_gap_ev": 0.664, "r2scan_gap_without_tail_states_ev": 1.01, "hse06_gap_ev": 1.012, "hse06_gap_without_tail_states_ev": 1.358, "relaxation": {"converged": true, "steps": 43, "energy_change_ev": -3.223, "largest_force_left_ev_per_angstrom": 0.034}, "structure_from_the_learned_potential": {"cubic_cell_side_angstrom": 14.052, "positions_angstrom": {"Ge": [[5.043, 12.947, 13.679], [2.841, 3.793, 10.049], [3.035, 4.514, 1.054], [4.181, 5.122, 3.82], [11.056, 8.474, 13.891], [5.196, 2.473, 12.863], [2.397, 12.218, 1.843]], "Sb": [[1.273, 9.689, 3.703], [6.392, 10.155, 10.807], [11.19, 4.181, 9.716], [2.089, 7.98, 0.32], [4.946, 4.995, 7.21], [11.714, 1.897, 6.697], [13.244, 12.98, 4.936], [8.633, 11.057, 13.892]], "Se": [[4.485, 11.709, 9.885], [12.455, 13.554, 7.39], [3.074, 3.25, 7.744], [3.389, 2.273, 0.348], [5.661, 10.63, 13.404], [3.87, 6.72, 5.53], [3.584, 10.238, 2.393], [11.082, 13.12, 3.27], [0.775, 6.448, 7.758], [12.47, 3.762, 11.986], [8.472, 13.493, 0.917], [0.138, 11.531, 2.176], [11.271, 10.776, 0.264], [1.637, 5.532, 13.498], [12.74, 7.553, 12.481], [0.364, 7.731, 2.238], [4.978, 4.139, 11.126], [2.656, 12.937, 13.661], [1.695, 1.993, 11.114], [2.083, 4.205, 3.216], [4.917, 5.86, 1.674], [0.375, 9.162, 12.746], [5.71, 0.341, 11.888], [7.086, 3.091, 0.129], [13.186, 3.249, 8.382]], "Te": [[12.292, 14.029, 10.821], [4.785, 10.725, 6.274], [2.99, 0.086, 3.509], [11.002, 7.226, 2.131], [10.477, 4.181, 4.346], [1.358, 5.97, 10.24], [8.308, 4.314, 12.288], [6.211, 13.983, 8.444], [13.879, 2.0, 4.727], [7.378, 7.95, 4.131], [12.708, 5.878, 5.42], [9.573, 8.283, 9.941], [9.35, 0.123, 4.797], [8.284, 6.699, 1.848], [10.855, 7.42, 6.696], [8.662, 2.264, 3.183], [8.761, 12.309, 11.264], [5.8, 3.463, 4.961], [9.081, 10.894, 6.595], [8.75, 8.005, 12.627], [11.663, 0.103, 13.509], [4.641, 7.836, 10.653], [0.557, 12.373, 10.775], [6.026, 13.179, 5.832], [10.706, 4.13, 13.754], [7.666, 2.324, 7.822], [6.928, 9.376, 7.535], [13.806, 10.271, 8.009], [6.114, 13.593, 1.921], [13.949, 1.109, 0.583], [1.92, 0.221, 9.303], [1.953, 8.688, 7.261], [8.708, 10.347, 3.888], [2.77, 9.942, 10.709], [2.137, 12.671, 5.673], [12.591, 10.059, 5.526], [9.724, 1.698, 9.638], [12.547, 2.805, 2.402], [7.626, 6.099, 9.311], [10.898, 10.925, 10.151], [9.063, 5.184, 7.064]]}}, "structure_relaxed_by_dft": {"cubic_cell_side_angstrom": 14.052, "positions_angstrom": {"Ge": [[5.168, 13.11, 13.842], [2.784, 3.515, 10.011], [2.981, 4.714, 1.11], [4.133, 5.166, 3.916], [11.132, 8.456, 0.007], [5.234, 2.679, 12.924], [2.47, 12.291, 1.79]], "Sb": [[1.214, 9.717, 3.475], [6.425, 10.004, 11.238], [11.335, 4.518, 9.276], [2.135, 8.043, 14.031], [5.158, 4.451, 7.248], [11.779, 1.953, 6.621], [13.103, 12.951, 4.825], [8.861, 11.176, 0.294]], "Se": [[4.767, 11.729, 10.171], [11.966, 13.395, 7.115], [3.128, 2.851, 7.769], [3.636, 2.484, 0.629], [5.829, 10.813, 13.717], [4.353, 6.607, 5.732], [3.52, 10.222, 2.245], [11.119, 13.227, 3.11], [0.674, 5.881, 7.565], [12.244, 3.595, 11.579], [8.524, 13.805, 0.71], [0.202, 11.699, 1.99], [11.533, 10.768, 0.094], [1.594, 5.504, 13.459], [12.669, 7.335, 12.596], [0.475, 7.737, 1.983], [4.845, 4.171, 11.113], [2.804, 13.099, 13.649], [2.023, 1.64, 11.251], [1.973, 4.438, 3.258], [4.754, 6.169, 1.824], [0.374, 8.97, 12.329], [5.848, 0.543, 12.061], [7.02, 3.766, 0.057], [13.377, 2.934, 8.434]], "Te": [[12.182, 0.132, 11.005], [4.611, 10.825, 6.132], [3.256, 0.01, 3.547], [11.066, 7.206, 2.339], [8.865, 4.503, 5.071], [1.278, 5.679, 10.048], [8.914, 3.316, 12.452], [6.257, 14.025, 8.535], [0.003, 1.693, 4.642], [7.02, 8.721, 3.484], [11.49, 5.192, 5.673], [9.679, 8.209, 10.42], [9.423, 0.412, 4.558], [8.399, 6.728, 1.989], [10.49, 7.979, 6.493], [8.956, 2.635, 3.003], [8.633, 12.257, 11.502], [5.502, 3.12, 4.786], [9.228, 10.638, 6.885], [8.706, 7.95, 13.083], [11.937, 0.105, 13.706], [4.333, 7.903, 11.064], [0.238, 12.352, 10.87], [6.371, 12.858, 5.984], [11.094, 4.736, 13.558], [7.624, 2.123, 7.296], [7.026, 9.208, 7.715], [0.029, 10.05, 7.499], [6.327, 13.744, 2.057], [0.063, 1.667, 0.455], [1.903, 13.908, 9.396], [1.823, 8.045, 6.783], [8.887, 10.634, 3.508], [2.765, 10.059, 10.344], [2.314, 12.468, 5.578], [12.464, 9.684, 5.263], [9.865, 1.994, 8.981], [12.809, 2.949, 2.467], [8.319, 5.304, 10.234], [10.538, 10.86, 10.167], [7.876, 6.504, 7.58]]}}, "run_times": ["a learned potential's quench at 0.5 K/ps in LAMMPS, 4 melts to a run, 4 runs (398 to 401 atoms): 5,996 to 6,109 s each on 4 vCPUs (AMD EPYC).", "a learned potential's quench of 6 small cells in LAMMPS (81 atoms): 215 s on 4 vCPUs (AMD EPYC).", "r²SCAN-D3 relaxation, 6 runs (78 to 81 atoms): 276 to 1,101 s each on 16 vCPUs (AMD EPYC).", "r²SCAN-D3 single point, 6 runs (78 to 81 atoms): 10 to 29 s each on 16 vCPUs (AMD EPYC, Intel Xeon).", "HSE06 single point, 6 runs (78 to 81 atoms): 33 to 75 s each on 16 vCPUs (AMD EPYC, Intel Xeon)."]}